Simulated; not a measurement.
{"material": "P-3m1 SrZn₂P₂(10-11) on P6₃mc GaN(10-10)", "family": "junctions of semiconductors and insulators", "design": {"substrate": "GaN", "film": "SrZn2P2", "fit": 1}, "method": "One abrupt interface between two stoichiometric slabs in vacuum, at 0 K, with the film strained to the substrate. Each crystal was relaxed beforehand in r²SCAN+rVV10 in VASP. The learned potential PET-MAD ranked its faces and endings, and with D3 chose the arrangement, and but for a ferromagnet set the film's thinning and inner displacements and each slab's far face, which DFT holds as they are. r²SCAN+rVV10 in our DFT code (PAW, 480 eV, dipole correction) relaxed up to 6 Å on each side of the interface, and the same atoms of each slab alone, for up to three pairs of endings. The values are those of the pair with the highest work of separation less what its two cuts cost in the potential. Band edges are those of the unstrained bulk crystals in HSE06, plus any spin–orbit shift from r²SCAN in VASP, lined up by the atoms' potentials in each slab's middle, and followed to the interface along any field there.", "check_against_measurements": {"summary": "The valence offsets were compared with published measurements on 103 pairs, whatever face was measured, and the conduction offsets on 40, many of them derived from measured gaps. They were 0.91 and 0.93 eV off (root mean square). Half of the valence offsets were within 0.38 eV, but 19 missed by over 1 eV, and the worst by 3.9 eV. Sorted afterwards, those with a face that is said to be made neutral by a partly filled plane, or with a warning of a field, did no better than predicting no change, and those with a gap of over 6 eV were about 1.2 eV off. The work and the dipole are unchecked. About a fifth of the library was added after this comparison: most of its magnets, ordered alloys and semimetals, every crystal of over 24 atoms, and those with Pr, Nd or a noble gas.", "properties": {"valence offset": {"bar": "missed, with a mean error in a change of 0.92 eV, against a bar of 0.35 and 1.76 for predicting no change", "least_change_taken_as_resolved": "0.95 eV"}, "conduction offset": {"bar": "missed, with a mean error in a change of 0.70 eV, against a bar of 0.35 and 1.42 for predicting no change", "least_change_taken_as_resolved": "0.95 eV"}}}, "warnings": ["Nothing tests whether the two crystals would react, or whether this interface could be grown. Other faces, endings or oxygen contents can give very different values."], "substrate": {"formula": "GaN", "space_group": "P6_3mc", "lattice_lengths_A": [3.182, 3.182, 5.183], "face": "(10-10)", "cells_in_the_ending": 1, "outer_planes_before_relaxing": "GaN, GaN at 0.9 Å, GaN at 2.8 Å", "hse06_gap_eV": 3.2, "spin_orbit_coupling_included": true, "bare_ionisation_energy_eV": 6.54, "bare_electron_affinity_eV": 3.34}, "film": {"formula": "SrZn2P2", "space_group": "P-3m1", "lattice_lengths_A": [4.068, 4.068, 7.079], "face": "(10-11)", "cells_in_the_ending": 1, "outer_planes_before_relaxing": "Zn, SrP at 0.8 Å, P at 1.1 Å, Zn at 1.9 Å", "hse06_gap_eV": 1.45, "spin_orbit_coupling_included": true, "bare_ionisation_energy_eV": 4.03, "bare_electron_affinity_eV": 2.58}, "fit": "2 cells of SrZn₂P₂(10-11) on 4 of GaN(10-10), with [2-1-1-3] along [2-42-3], in 66.0 Å² and 182 atoms; the film is strained by +3.8% and −1.2% in the plane and −0.3% along its normal", "values": {"valence_offset_eV": 1.66, "conduction_offset_eV": -0.1, "work_of_separation_J_per_m2": 1.12, "shortest_distance_across_A": 1.96, "interface_dipole_eV": -0.85, "alignment": "between types I and II, as the two conduction edges are nearly level"}, "standard_errors": {}, "definitions": {"valence_offset_eV": "The film's valence edge less the substrate's.", "conduction_offset_eV": "The film's conduction edge less the substrate's.", "work_of_separation_J_per_m2": "The energy to part the interface into two relaxed slabs, with the film still strained.", "shortest_distance_across_A": "The shortest distance between an atom of the substrate and one of the film.", "interface_dipole_eV": "How far joining raises the film's levels against the substrate's, from where a common vacuum level puts them."}, "search": ["the learned potential PET-MAD, with D3's dispersion, relaxed 32 placings, and has a work of separation of 1.22 J/m² for this one", "GaN ends, before relaxing and in one cell of its face, in GaN, GaN at 0.9 Å, GaN at 2.8 Å", "SrZn₂P₂ ends, before relaxing and in one cell of its face, in Zn, SrP at 0.8 Å, P at 1.1 Å, Zn at 1.9 Å"], "other_endings": [], "bonding": "shortest distance across 1.96 Å (Zn–N, the film's atom first); contacts within 1.17 times their covalent radii and 0.7 Å of both atoms' shortest: Zn–N 3.0 per nm² at 1.96–2.09 Å, P–Ga 4.5 per nm² at 2.56–2.62 Å, Sr–N 3.0 per nm² at 2.57–2.88 Å, Zn–Ga 1.5 per nm² at 2.65 Å, Sr–Ga 1.5 per nm² at 3.16 Å", "structure": {"cell_A": [[6.365, 5.183, 0.0], [-6.365, 5.183, 0.0], [0.0, 0.0, 53.76]], "symbols": "Ga N Ga N Ga N Ga N Ga N Ga N Ga N Ga N Ga N Ga N Ga N Ga N Ga N Ga N Ga N Ga N Ga N Ga N Ga N Ga N Ga N Ga N Ga N Ga N Ga N Ga N Ga N Ga N Ga N Ga N Ga N Ga N Ga N Ga N Ga N Ga N Ga N Ga N Ga N Ga N Ga N Ga N Ga N Ga N Ga N Ga N Ga N Ga N Ga N Ga N Ga N Ga N Ga N Ga N Ga N Ga N Zn P Sr P Zn Zn P Sr P Zn Zn P Sr P Zn Zn P Sr P Zn Zn P Sr P Zn Zn P Sr P Zn Zn P Sr P Zn Zn P Sr P Zn Zn P Sr P Zn Zn P Sr P Zn Zn P Sr P Zn Zn P Sr P Zn Zn P Sr P Zn Zn P Sr P Zn", "substrate_atoms": 112, "positions_from_the_learned_potential_A": [[-0.0, 10.2, 7.56], [0.0, 8.41, 7.3], [-1.59, 7.79, 8.1], [-1.59, 5.84, 8.17], [4.77, 5.16, 10.07], [-1.59, 8.41, 10.02], [3.18, 2.61, 10.93], [-3.18, 5.83, 10.94], [-0.0, 10.37, 12.78], [-0.0, 8.41, 12.78], [-1.59, 7.77, 13.69], [-1.59, 5.82, 13.69], [4.77, 5.18, 15.53], [-1.59, 8.41, 15.53], [-3.18, 7.77, 16.45], [-3.18, 5.82, 16.45], [-0.0, 10.37, 18.29], [-0.0, 8.41, 18.29], [-1.59, 7.77, 19.21], [-1.59, 5.82, 19.21], [4.76, 5.2, 21.04], [-1.6, 8.42, 21.06], [3.14, 2.59, 21.93], [-3.17, 5.83, 21.93], [-0.0, 0.03, 23.75], [0.02, 8.45, 23.73], [-1.58, 7.68, 24.26], [-1.58, 5.89, 24.67], [3.18, 5.01, 7.56], [3.18, 3.22, 7.3], [1.59, 2.61, 8.1], [-4.77, 5.84, 8.17], [1.59, 5.16, 10.07], [1.59, 3.22, 10.02], [0.0, 2.61, 10.93], [-0.0, 0.65, 10.94], [3.18, 5.18, 12.78], [3.18, 3.23, 12.78], [1.59, 2.59, 13.69], [-4.77, 5.82, 13.69], [1.59, 5.18, 15.53], [1.59, 3.23, 15.53], [0.0, 2.59, 16.45], [0.0, 0.64, 16.45], [3.18, 5.18, 18.29], [3.18, 3.23, 18.29], [1.59, 2.59, 19.21], [-4.77, 5.82, 19.21], [1.61, 5.19, 21.04], [1.57, 3.24, 21.05], [-0.01, 2.6, 21.98], [0.01, 0.65, 21.92], [3.18, 5.24, 23.91], [3.11, 3.25, 23.88], [1.55, 2.39, 24.73], [-4.74, 5.67, 24.6], [-3.18, 5.01, 7.56], [-3.18, 3.22, 7.3], [1.59, 7.79, 8.1], [1.59, 5.84, 8.17], [-4.77, 5.16, 10.07], [1.59, 8.41, 10.02], [0.0, 7.79, 10.93], [-0.0, 5.83, 10.94], [-3.18, 5.18, 12.78], [-3.18, 3.23, 12.78], [1.59, 7.77, 13.69], [1.59, 5.82, 13.69], [-4.77, 5.18, 15.53], [1.59, 8.41, 15.53], [0.0, 7.77, 16.45], [0.0, 5.82, 16.45], [-3.18, 5.18, 18.29], [-3.18, 3.23, 18.29], [1.59, 7.77, 19.21], [1.59, 5.82, 19.21], [-4.77, 5.19, 21.03], [1.61, 8.42, 21.03], [0.03, 7.76, 21.88], [0.01, 5.82, 21.94], [-3.14, 5.16, 23.76], [-3.25, 3.22, 23.81], [1.52, 7.69, 24.73], [1.57, 5.81, 24.74], [-0.0, 5.01, 7.56], [0.0, 3.22, 7.3], [-1.59, 2.61, 8.1], [4.77, 5.84, 8.17], [-1.59, 5.16, 10.07], [-1.59, 3.22, 10.02], [-3.18, 2.61, 10.93], [3.18, 5.83, 10.94], [-0.0, 5.18, 12.78], [-0.0, 3.23, 12.78], [-1.59, 2.59, 13.69], [4.77, 5.82, 13.69], [-1.59, 5.18, 15.53], [-1.59, 3.23, 15.53], [3.18, 7.77, 16.45], [3.18, 5.82, 16.45], [-0.0, 5.18, 18.29], [-0.0, 3.23, 18.29], [-1.59, 2.59, 19.21], [4.77, 5.82, 19.21], [-1.59, 5.18, 21.03], [-1.6, 3.23, 21.07], [3.18, 7.74, 21.97], [3.18, 5.79, 22.0], [0.03, 5.21, 23.8], [0.02, 3.25, 23.87], [-1.64, 2.71, 24.71], [4.83, 5.96, 24.63], [-3.95, 4.63, 46.46], [0.11, 10.18, 46.31], [0.34, 7.06, 46.16], [-2.62, 6.5, 45.97], [1.54, 1.79, 45.08], [-0.14, 9.83, 43.89], [0.74, 7.6, 43.17], [-2.23, 7.05, 42.96], [1.15, 1.31, 42.76], [-4.34, 4.27, 42.06], [0.47, 7.25, 40.76], [-1.82, 7.62, 40.01], [1.57, 1.88, 39.84], [-4.59, 3.92, 39.66], [-0.51, 9.47, 38.91], [-2.07, 7.26, 37.61], [2.0, 2.45, 36.87], [-4.15, 4.48, 36.69], [-0.76, 9.11, 36.52], [0.13, 6.89, 35.77], [1.75, 2.09, 34.47], [-3.72, 5.05, 33.72], [-0.33, 9.68, 33.55], [-0.12, 6.53, 33.37], [-2.41, 6.9, 32.62], [-3.95, 4.67, 31.31], [-6.23, 5.11, 30.61], [0.31, 7.09, 30.37], [-2.68, 6.51, 30.2], [1.4, 1.88, 29.54], [-0.35, 9.65, 28.4], [0.75, 7.87, 27.24], [-2.32, 6.93, 27.22], [1.02, 1.72, 27.18], [-4.46, 4.78, 26.47], [-0.76, 2.04, 46.46], [3.29, 7.59, 46.31], [3.52, 4.47, 46.16], [0.57, 3.91, 45.97], [-1.65, 4.38, 45.08], [3.04, 7.24, 43.89], [3.92, 5.01, 43.17], [0.95, 4.46, 42.96], [-2.04, 3.9, 42.76], [-1.16, 1.68, 42.06], [3.65, 4.66, 40.76], [1.36, 5.03, 40.01], [-1.61, 4.47, 39.84], [-1.41, 1.33, 39.66], [2.67, 6.88, 38.91], [1.11, 4.67, 37.61], [-1.18, 5.04, 36.87], [-0.97, 1.89, 36.69], [2.42, 6.52, 36.52], [3.31, 4.29, 35.77], [-1.43, 4.68, 34.47], [-0.53, 2.46, 33.72], [2.86, 7.09, 33.55], [3.06, 3.94, 33.37], [0.77, 4.3, 32.62], [-0.82, 2.13, 31.31], [3.26, 7.64, 30.59], [3.44, 4.5, 30.5], [0.47, 4.02, 30.24], [-1.79, 4.23, 29.4], [3.03, 7.19, 28.14], [3.75, 4.82, 27.67], [0.84, 4.79, 26.97], [-2.23, 3.79, 26.98], [5.27, 6.07, 26.53]], "relaxed_positions_A": [[-0.0, 10.2, 7.56], [0.0, 8.41, 7.3], [-1.59, 7.79, 8.1], [-1.59, 5.84, 8.17], [4.77, 5.16, 10.07], [-1.59, 8.41, 10.02], [3.18, 2.61, 10.93], [-3.18, 5.83, 10.94], [0.0, 10.37, 12.78], [0.0, 8.41, 12.78], [-1.59, 7.77, 13.69], [-1.59, 5.82, 13.69], [4.77, 5.18, 15.53], [-1.59, 8.41, 15.53], [-3.18, 7.77, 16.45], [-3.18, 5.82, 16.45], [0.0, 10.37, 18.29], [0.0, 8.41, 18.29], [-1.59, 7.77, 19.21], [-1.59, 5.82, 19.21], [4.76, 5.19, 21.05], [-1.61, 8.42, 21.05], [3.14, 2.59, 21.93], [-3.17, 5.83, 21.92], [-0.0, 0.02, 23.75], [0.01, 8.45, 23.74], [-1.59, 7.68, 24.27], [-1.58, 5.89, 24.66], [3.18, 5.01, 7.56], [3.18, 3.22, 7.3], [1.59, 2.61, 8.1], [-4.77, 5.84, 8.17], [1.59, 5.16, 10.07], [1.59, 3.22, 10.02], [0.0, 2.61, 10.93], [-0.0, 0.65, 10.94], [3.18, 5.18, 12.78], [3.18, 3.23, 12.78], [1.59, 2.59, 13.69], [-4.77, 5.82, 13.69], [1.59, 5.18, 15.53], [1.59, 3.23, 15.53], [0.0, 2.59, 16.45], [0.0, 0.64, 16.45], [3.18, 5.18, 18.29], [3.18, 3.23, 18.29], [1.59, 2.59, 19.21], [-4.77, 5.82, 19.21], [1.6, 5.19, 21.05], [1.57, 3.24, 21.05], [-0.02, 2.59, 21.98], [0.0, 0.65, 21.91], [3.18, 5.23, 23.91], [3.11, 3.25, 23.86], [1.54, 2.39, 24.74], [-4.74, 5.68, 24.6], [-3.18, 5.01, 7.56], [-3.18, 3.22, 7.3], [1.59, 7.79, 8.1], [1.59, 5.84, 8.17], [-4.77, 5.16, 10.07], [1.59, 8.41, 10.02], [0.0, 7.79, 10.93], [-0.0, 5.83, 10.94], [-3.18, 5.18, 12.78], [-3.18, 3.23, 12.78], [1.59, 7.77, 13.69], [1.59, 5.82, 13.69], [-4.77, 5.18, 15.53], [1.59, 8.41, 15.53], [0.0, 7.77, 16.45], [0.0, 5.82, 16.45], [-3.18, 5.18, 18.29], [-3.18, 3.23, 18.29], [1.59, 7.77, 19.21], [1.59, 5.82, 19.21], [-4.77, 5.19, 21.03], [1.61, 8.42, 21.03], [0.03, 7.76, 21.89], [0.0, 5.82, 21.94], [-3.14, 5.16, 23.76], [-3.25, 3.22, 23.82], [1.51, 7.69, 24.76], [1.57, 5.81, 24.73], [-0.0, 5.01, 7.56], [0.0, 3.22, 7.3], [-1.59, 2.61, 8.1], [4.77, 5.84, 8.17], [-1.59, 5.16, 10.07], [-1.59, 3.22, 10.02], [-3.18, 2.61, 10.93], [3.18, 5.83, 10.94], [0.0, 5.18, 12.78], [0.0, 3.23, 12.78], [-1.59, 2.59, 13.69], [4.77, 5.82, 13.69], [-1.59, 5.18, 15.53], [-1.59, 3.23, 15.53], [3.18, 7.77, 16.45], [3.18, 5.82, 16.45], [0.0, 5.18, 18.29], [0.0, 3.23, 18.29], [-1.59, 2.59, 19.21], [4.77, 5.82, 19.21], [-1.59, 5.18, 21.03], [-1.6, 3.23, 21.07], [3.17, 7.74, 21.98], [3.18, 5.8, 21.99], [0.03, 5.21, 23.8], [0.01, 3.25, 23.87], [-1.65, 2.71, 24.72], [4.83, 5.96, 24.62], [-3.93, 4.64, 46.49], [0.12, 10.19, 46.34], [0.35, 7.07, 46.19], [-2.6, 6.51, 46.0], [1.55, 1.79, 45.11], [-0.13, 9.83, 43.92], [0.75, 7.6, 43.2], [-2.22, 7.05, 42.99], [1.16, 1.31, 42.79], [-4.33, 4.28, 42.09], [0.48, 7.26, 40.79], [-1.81, 7.62, 40.04], [1.58, 1.89, 39.86], [-4.58, 3.92, 39.69], [-0.5, 9.47, 38.94], [-2.06, 7.27, 37.64], [2.02, 2.45, 36.9], [-4.14, 4.49, 36.72], [-0.75, 9.12, 36.54], [0.14, 6.89, 35.8], [1.77, 2.1, 34.5], [-3.7, 5.05, 33.75], [-0.31, 9.68, 33.57], [-0.11, 6.53, 33.4], [-2.39, 6.9, 32.65], [-3.95, 4.66, 31.34], [-6.21, 5.12, 30.61], [0.32, 7.08, 30.4], [-2.68, 6.51, 30.23], [1.4, 1.91, 29.56], [-0.32, 9.64, 28.41], [0.78, 7.86, 27.26], [-2.3, 6.91, 27.26], [1.03, 1.71, 27.2], [-4.44, 4.78, 26.46], [-0.75, 2.05, 46.49], [3.31, 7.6, 46.34], [3.53, 4.48, 46.19], [0.58, 3.92, 46.0], [-1.63, 4.38, 45.11], [3.06, 7.24, 43.92], [3.93, 5.01, 43.2], [0.96, 4.46, 42.99], [-2.02, 3.9, 42.79], [-1.14, 1.69, 42.09], [3.66, 4.67, 40.79], [1.37, 5.03, 40.04], [-1.6, 4.48, 39.86], [-1.39, 1.33, 39.69], [2.68, 6.88, 38.94], [1.12, 4.68, 37.64], [-1.16, 5.04, 36.9], [-0.96, 1.9, 36.72], [2.43, 6.52, 36.54], [3.33, 4.3, 35.8], [-1.42, 4.69, 34.5], [-0.52, 2.46, 33.75], [2.87, 7.09, 33.57], [3.08, 3.94, 33.4], [0.79, 4.31, 32.65], [-0.81, 2.11, 31.35], [3.27, 7.64, 30.61], [3.45, 4.5, 30.52], [0.48, 4.02, 30.26], [-1.78, 4.25, 29.45], [3.06, 7.18, 28.17], [3.77, 4.79, 27.67], [0.85, 4.78, 26.98], [-2.2, 3.79, 26.98], [5.29, 6.04, 26.53]], "largest_force_eV_per_A": 0.053}, "run_times": ["structure search with the learned potential PET-MAD and D3 (182 atoms): 410 s on 16 vCPUs (AMD EPYC).", "r²SCAN+rVV10 potentials and edges of a bulk crystal in our DFT code, 2 runs (4 to 5 atoms): 5 to 6 s each on 16 vCPUs (AMD EPYC, Intel Xeon).", "HSE06 band edges of a bulk crystal in our DFT code, 2 runs (4 to 5 atoms): 9 to 10 s each on 16 vCPUs (Intel Xeon).", "r²SCAN+rVV10 relaxation of a slab in our DFT code, 3 runs (70 to 182 atoms): 46 to 237 s each on 16 vCPUs (AMD EPYC).", "r²SCAN+rVV10 single point of a slab in our DFT code (182 atoms): 178 s on 60 vCPUs (AMD EPYC).", "r²SCAN+rVV10 single point of a slab in our DFT code, 2 runs (70 to 112 atoms): 134 to 159 s each on 16 vCPUs (AMD EPYC, Intel Xeon)."]}